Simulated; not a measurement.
{"title": "Ordered monolayers of R–NH₂ (R = butyl) on bare tetragonal SrTiO₃(001), SrO-ended", "method": "Plane-wave PAW DFT in VASP 6.6.1, at 0 K with no vibrations. rev-vdW-DF2 relaxed the structures, and r²SCAN+rVV10, optB88-vdW and BEEF-vdW are single points on those. The three vdW-DFs use VASP's recommended PAW datasets at 500 eV, and r²SCAN+rVV10 harder ones at 600 eV. The single points have real-space projectors, a dipole correction and on a metal a finer mesh of k-points than the relaxations. Smearing is Gaussian, of 0.15 eV on a metal and otherwise 0.03, and energies are extrapolated to none. At each density, rigid molecules with extended chains were packed from random starts, the learned potential PET-MAD-S with D3 relaxed and varied the best of those, and DFT relaxed the lowest few. The free molecule is the lowest of up to four conformers, with its chain extended. A second search on the potential began from the lowest arrangements of the heads and their protons that it had found with ethyl tails. Where a layer seemed to lie too high it had a further start, which was built from a like layer with another tail or on a like face, or came from a longer search on the potential.", "known_errors": "This kind of calculation missed our marks against measured monolayers, each of which was compared at its measured density, or else at the one with the lowest energy per molecule. For 33 layers the change of work function was off by 0.5 to 0.6 eV (69 to 87%, by the functional), mostly too negative, which is about as poor as guessing one value. Only 8 of those were measured from a clean face, and there rev-vdW-DF2 was off by 0.4 eV (56%). The tilts of 22 were off by 23° (109%), mostly too large. The thicknesses of 13 were off by 18%, and the densities of 18 by 19%, both mostly too small. The energies are unchecked. A second, harder search of 55 random layers found a packing over 0.1 eV lower for 3 of them, by up to 0.3 eV (16%). It moved their changes of work function, which depend strongly on the packing, by about 0.14 eV (12%) on average, and by up to 1.6 eV. Finer k-points moved 16 layers' energies by at most 0.02 eV (0.3% on average). The layer is a perfect crystal with at most three molecules in its cell, on a flat face. So small a cell can space the heads unevenly, which overstates a layer's crowding. A real layer has disordered chains, domains and pinholes, and may rebuild the face, as thiolates do on Cu, Ag and Au by binding adatoms. The search started from the stated form of the head, with acidic protons free to move, so another form may be lower. No barrier to forming the layer, or to its falling apart, was calculated. The energies leave out the entropy that a gas loses on binding, and any solvent, so they don't by themselves say which density forms. ", "face": {"name": "bare tetragonal SrTiO₃(001), SrO-ended", "made": "The slab was cut from the bulk crystal, with 5 planes, of which the lowest 2 are held. Its back is bare and relaxed. It keeps the lattice constants of r²SCAN+rVV10, and was relaxed again in each layer's own cell.", "caveat": "This slab is the plain cut of the crystal's low-temperature form, and leaves out any reconstruction of the real face.", "known_error": "This slab is thin: with four more planes, one layer's change of work function grew by 0.29 eV (12%), and the energy moved by at most 0.05 eV (4%). "}, "molecule": {"formula": "C₄H₁₁N", "smiles": "NCCCC", "R": "butyl"}, "equation": "R–NH₂ → RNH₂*", "notation": "* marks what is on the face, and a negative energy is downhill from the clean face and the gas. A tilt is from the face's normal, and the thickness runs from the clean face's highest atom to each molecule's highest, both other than H, and is averaged over the cell's molecules. The change of work function is that of the vacuum level over the face, against that under the slab. It leaves out band bending.", "layers": [{"molecules_per_nm²": 4.95, "area_per_molecule_Å²": 20.2, "molecules_in_the_cell": 3, "k_points": "3×2", "energy_of_the_equation_per_molecule_eV": {"rev-vdW-DF2": -1.0, "r²SCAN+rVV10": -1.07, "optB88-vdW": -1.2, "BEEF-vdW": -0.78}, "energy_per_area_in_rev-vdW-DF2_eV_per_nm²": -5.0, "change_of_work_function_eV": {"rev-vdW-DF2": -0.31, "r²SCAN+rVV10": -0.23, "optB88-vdW": -0.31, "BEEF-vdW": -0.31}, "tilt_of_each_tail_degrees": [49, 30, 28], "thickness_Å": 6.5, "gauche_bonds_within_the_cell's_tails": 0, "each_molecule's_bonds_to_the_face_Å": ["N–Sr 2.75", "N–Sr 2.71", "N–Sr 2.73"], "packings_relaxed_with_the_potential": 236, "DFT's_other_packings_above_it_eV_per_molecule": [0.0, 0.03, 0.08]}, {"molecules_per_nm²": 3.3, "area_per_molecule_Å²": 30.3, "molecules_in_the_cell": 1, "k_points": "3×3", "energy_of_the_equation_per_molecule_eV": {"rev-vdW-DF2": -1.02, "r²SCAN+rVV10": -1.13, "optB88-vdW": -1.23, "BEEF-vdW": -0.66}, "energy_per_area_in_rev-vdW-DF2_eV_per_nm²": -3.4, "change_of_work_function_eV": {"rev-vdW-DF2": 0.1, "r²SCAN+rVV10": 0.18, "optB88-vdW": 0.1, "BEEF-vdW": 0.09}, "tilt_of_each_tail_degrees": [93], "thickness_Å": 3.7, "gauche_bonds_within_the_cell's_tails": 0, "each_molecule's_bonds_to_the_face_Å": ["N–Sr 2.74"], "packings_relaxed_with_the_potential": 194, "DFT's_other_packings_above_it_eV_per_molecule": [0.01, 0.01, 0.01]}], "between_the_densities": {"molecules_per_nm²_with_the_lowest_energy_per_molecule": {"rev-vdW-DF2": 3.3, "r²SCAN+rVV10": 3.3, "optB88-vdW": 3.3, "BEEF-vdW": 4.95}, "one_density_is_within_0.05_eV_of_the_lowest_in_every_method": false, "energy_of_each_added_molecule_eV": {"from 3.30 to 4.95 per nm²": {"rev-vdW-DF2": -1.0, "r²SCAN+rVV10": -1.0, "optB88-vdW": -1.1, "BEEF-vdW": -1.0}}, "note": "An added molecule's energy is a small difference between two layers, which magnifies their errors several times."}, "structure_of_one_layer": {"molecules_per_nm²": 4.95, "cell_Å": [[5.502, 0.0, 0.0], [0.0, 11.005, 0.0], [0.0, 0.0, 36.0]], "atoms_Å": ["Sr 2.75 0.00 1.19 held", "Sr 5.50 2.75 1.19 held", "O 5.50 0.00 1.00 held", "O 2.75 2.75 1.00 held", "Ti 2.75 2.75 2.92 held", "Ti 5.50 0.00 2.92 held", "O 1.31 1.44 2.95 held", "O 4.19 4.06 2.96 held", "O 4.06 1.31 2.96 held", "O 1.44 4.19 2.95 held", "Sr 5.51 2.75 4.95", "Sr 2.75 -0.00 4.95", "O 2.74 2.73 4.94", "O 0.01 0.02 4.94", "Ti 5.52 0.00 6.95", "Ti 2.77 2.75 6.95", "O 4.11 4.14 6.88", "O 1.42 1.33 6.94", "O 1.35 4.10 6.90", "O 4.17 1.41 6.95", "Sr 2.80 -0.04 8.72", "Sr 5.55 2.77 8.71", "O 5.47 -0.07 8.90", "O 2.70 2.80 8.91", "Sr 2.75 5.50 1.19 held", "Sr 5.50 8.26 1.19 held", "O 5.50 5.50 1.00 held", "O 2.75 8.25 1.00 held", "Ti 2.75 8.26 2.92 held", "Ti 5.50 5.50 2.92 held", "O 1.31 6.94 2.95 held", "O 4.19 9.57 2.96 held", "O 4.06 6.82 2.96 held", "O 1.44 9.69 2.95 held", "Sr 5.50 8.26 4.94", "Sr 2.75 5.50 4.95", "O 2.73 8.24 4.93", "O 0.01 5.52 4.94", "Ti 5.52 5.50 6.94", "Ti 2.76 8.25 6.94", "O 4.10 9.66 6.87", "O 1.41 6.84 6.96", "O 1.34 9.59 6.90", "O 4.16 6.91 6.90", "Sr 2.81 5.47 8.70", "Sr 5.47 8.28 8.67", "O 5.43 5.49 8.88", "O 2.79 8.31 8.89", "N 1.64 6.56 10.95", "C 1.41 6.78 12.37", "C 0.17 7.60 12.74", "C 0.09 7.84 14.25", "C -1.15 8.62 14.70", "H 2.01 7.40 10.45", "H 0.82 6.16 10.44", "H 2.30 7.28 12.78", "H 1.33 5.80 12.88", "H 0.19 8.58 12.21", "H -0.74 7.08 12.39", "H 1.00 8.38 14.57", "H 0.12 6.87 14.77", "H -1.23 9.58 14.17", "H -2.07 8.05 14.50", "H -1.12 8.84 15.78", "N 4.45 2.73 11.18", "C 4.47 3.77 12.21", "C 3.43 3.61 13.32", "C 3.59 4.62 14.45", "C 2.53 4.46 15.54", "H 3.61 2.79 10.56", "H 4.46 1.80 11.61", "H 4.34 4.75 11.70", "H 5.48 3.81 12.66", "H 2.42 3.70 12.87", "H 3.51 2.58 13.73", "H 3.55 5.64 14.04", "H 4.60 4.51 14.90", "H 1.52 4.59 15.13", "H 2.58 3.46 16.00", "H 2.66 5.21 16.35", "N 1.80 11.50 11.20", "C 1.92 11.14 12.62", "C 0.87 11.77 13.54", "C 1.14 11.55 15.03", "C 0.07 12.18 15.92", "H 1.84 12.52 11.09", "H 0.90 11.20 10.77", "H 2.92 11.43 12.97", "H 1.88 10.04 12.70", "H 0.85 12.86 13.34", "H -0.13 11.38 13.27", "H 2.13 11.97 15.28", "H 1.20 10.47 15.24", "H -0.00 13.27 15.74", "H -0.93 11.75 15.71", "H 0.28 12.03 16.99"]}, "run_times": ["rev-vdW-DF2 relaxation of a molecule in VASP, with the learned potential PET-MAD-S choosing the steps, 2 runs (16 atoms): 189 to 276 s each on 32 vCPUs (AMD EPYC).", "single points of a molecule in VASP, in rev-vdW-DF2, optB88-vdW, BEEF-vdW (16 atoms): 224 s on 32 vCPUs (AMD EPYC).", "single points of a molecule in VASP, in r²SCAN+rVV10 (16 atoms): 197 s on 32 vCPUs (Intel Xeon).", "search over packings with the learned potential PET-MAD-S and D3, 6 runs (78 to 96 atoms): 490 to 685 s each on 32 vCPUs (AMD EPYC).", "rev-vdW-DF2 relaxation in VASP, with the learned potential PET-MAD-S choosing the steps, 4 runs (96 atoms): 427 to 708 s each on 32 vCPUs (AMD EPYC, Intel Xeon).", "rev-vdW-DF2 relaxation in VASP, with the learned potential PET-MAD-S choosing the steps, 9 runs (24 to 48 atoms): 259 to 909 s each on 16 vCPUs (AMD EPYC, Intel Xeon).", "single points in VASP, in rev-vdW-DF2, optB88-vdW, BEEF-vdW (96 atoms): 647 s on 32 vCPUs (Intel Xeon).", "single points in VASP, in r²SCAN+rVV10, 4 runs (24 to 96 atoms): 353 to 1,093 s each on 32 vCPUs (AMD EPYC, Intel Xeon).", "single points in VASP, in rev-vdW-DF2, with spin (96 atoms): 707 s on 32 vCPUs (AMD EPYC).", "single points in VASP, in rev-vdW-DF2, optB88-vdW, BEEF-vdW, 3 runs (24 to 48 atoms): 589 to 1,361 s each on 16 vCPUs (AMD EPYC).", "search over packings with the learned potential PET-MAD-S and D3, 6 runs (34 to 40 atoms): 114 to 320 s each on 16 vCPUs (AMD EPYC, Intel Xeon).", "single points in VASP, in rev-vdW-DF2, with spin (40 atoms): 269 s on 16 vCPUs (Intel Xeon)."]}